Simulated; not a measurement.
{"formula": "Ti3VIr2", "space_group": "P-3m1", "property": "magnetic ground state among collinear orders", "method": {"name": "r²SCAN", "program": "dft", "known_error": "On metals of V to Ni other than oxides and halides in our tests, it told rightly whether a magnet has a net moment or is an antiferromagnet in 82 of 96, made strong magnets' net moments 14% too large on average, and gave moments to 13 of 22 that have no magnetic order. Its competing phases and elements may have used any of our builds. Put on one zero, their energies agreed within 0.13 meV per atom in nine of ten, but about one magnetic run in fifty ended in another state."}, "notes": ["The moments are spins alone, and a site's is that within a sphere whose radius is about 0.4 of its atom's shortest bond.", "A label such as Ti1 counts that element's sites, in the structure's order.", "The values with spin–orbit coupling rest on a further run, with no atom moved and the spins started along c. All the others leave it out.", "Moments that are too large can reverse the polarisation's sign, as they do in iron.", "In our tests r²SCAN made most magnetic metals' net moments too large, a few by over half. A weak moment can be several times too large, and even a large one may not be real."], "caution": "Some of these results are doubtful; see the notes after them.", "values": {"magnetic_order": "ferromagnetic", "kind_of_order_is_decided_in_this_method": true, "net_moment_μB_per_formula_unit": 0.98, "magnetisation_T": 0.13, "site_moments_μB": {"Ti1": -0.24, "Ti2": -0.11, "V": 1.26, "Ir": 0.04}, "spin_polarisation_at_fermi_level_percent": -74, "with_spin_orbit": {"sizes_of_spin_moments_μB": {"Ti": {"from": 0.1, "to": 0.23}, "V": 1.23}, "net_spin_moment_μB_per_formula_unit": 0.98}, "without_it_on_the_same_k_points": {"sizes_of_spin_moments_μB": {"Ti": {"from": 0.09, "to": 0.24}, "V": 1.27}, "net_spin_moment_μB_per_formula_unit": 1.02}, "list_of_orders": [{"order": "parallel spins", "energy_meV_per_magnetic_atom": 0}, {"order": "spins opposed in none of the V–V pairs at 4.38 Å and half at 5.31 Å", "energy_meV_per_magnetic_atom": 10.8}, {"order": "spins opposed in none of the V–V pairs at 4.38 Å and all at 5.31 Å", "energy_meV_per_magnetic_atom": 38}, {"order": "spins opposed in 2/3 of the V–V pairs at 4.38 Å and none at 5.31 Å", "energy_meV_per_magnetic_atom": 51}]}, "structure": {"cell": {"a": 4.384, "c": 5.315}, "sites": [["Ti", "1a", 0, 0, 0], ["Ti", "2d", "1/3", "2/3", 0.3365], ["V", "1b", 0, 0, 0.5], ["Ir", "2d", "1/3", "2/3", 0.8302]], "relaxed_in": "r²SCAN", "starting_structure": "a guess, made by putting other elements into another crystal's structure, and relaxing or resizing it with learned potentials"}, "ground_state": {"method": "r²SCAN", "program": "dft", "energy_above_hull_meV_per_atom": 0}, "notes_on_the_results": {"notes": ["By their coarse meshes of k-points, the list's energies can be several meV off.", "The polarisation is averaged over about 0.1 eV, and is negative since it favours the minority spin.", "This is the lowest state found from six collinear starts. The list's distances and energies, per V, are from rougher runs with fewer k-points, on the structure relaxed from parallel spins. With the two compared states relaxed and with the full k-points, the best other state lies 11.9 meV per V higher. The best other state turns over less often than the simplest orders do, as with two layers up and two down, or unevenly, as with one spin in four. Against parallel spins, the lowest of the simplest lies at +42 meV per V with the full k-points. The list leaves out further states, from +60 up."]}}